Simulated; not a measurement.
{"series": "Pairs of an interstitial H with a defect on a site of Ga in wurtzite GaN, at the charge +1", "what_changes": "the partner", "about": "These values are gathered from the members' own records, and the series may have further members that aren't given here. A pair of members is compared in the methods that have both. The methods disagree on it if two put it in opposite orders, each by more than any stated margin, and it's otherwise too close to tell if one is within that margin. Signs are counted likewise. A percentage is null where the mean size is within the margin. Agreement between methods doesn't show that they're right.", "quantities": [{"quantity": "the relaxation volume with the Fermi level tied to the conduction band's edge, in Å³", "methods_and_checks": ["Plane-wave PAW DFT, from supercells' stresses, with each method on its own lattice. Against measurements, and as a share of their mean size, HSE06 missed the volumes of 12 dopants in Si, Ge, GaAs and diamond by 20% on average, the pressure shifts of 16 levels in Si, Ge, GaAs and InP by 19%, and the traceless dipoles of 6 defects in Si and diamond by 26%, with every clear sign right. Most of those levels' shifts are largely the band's own. No other host was checked, and so no oxide or nitride."], "members": [{"member": "Al on a site of Ga", "HSE06": 11.1, "DD-r²SCAN": 10.9, "r²SCAN": 11.0}, {"member": "B on a site of Ga", "HSE06": 1.5, "DD-r²SCAN": 1.5, "r²SCAN": 1.4}, {"member": "Ca on a site of Ga", "HSE06": 20.1, "DD-r²SCAN": 19.9, "HSEsol": 19.2}, {"member": "Fe on a site of Ga", "HSE06": 13.4, "DD-r²SCAN": 13.2, "r²SCAN": 12.9}, {"member": "In on a site of Ga", "HSE06": 16.6, "DD-r²SCAN": 16.4, "r²SCAN": 16.7}, {"member": "Li on a site of Ga", "HSE06": 12.5, "DD-r²SCAN": 12.3, "HSEsol": 11.5}, {"member": "Mn on a site of Ga", "HSE06": 13.5, "DD-r²SCAN": 13.4, "r²SCAN": 13.2}, {"member": "Sc on a site of Ga", "HSE06": 14.7, "DD-r²SCAN": 14.6, "r²SCAN": 14.6}], "agreement": {"margin": 0.7, "all methods": {"on_each_member's_sign": {"agree": 8, "disagree": 0}, "on_each_pair's_order": {"agree": 27, "disagree": 0, "too_close_to_tell": 1}}, "DD-r²SCAN against HSE06": {"on_each_member's_sign": {"agree": 8, "disagree": 0}, "on_each_pair's_order": {"agree": 27, "disagree": 0, "too_close_to_tell": 1}, "mean_difference": -0.15, "mean_absolute_difference_as_percent_of_the_mean_size": 1.2, "mean_absolute_difference_in_changes_between_members_as_percent_of_their_mean_size": 1.3}, "r²SCAN against HSE06": {"on_each_member's_sign": {"agree": 6, "disagree": 0}, "on_each_pair's_order": {"agree": 14, "disagree": 0, "too_close_to_tell": 1}, "mean_difference": -0.167, "mean_absolute_difference_as_percent_of_the_mean_size": 1.7, "mean_absolute_difference_in_changes_between_members_as_percent_of_their_mean_size": 4.2}, "HSEsol against HSE06": {"on_each_member's_sign": {"agree": 2, "disagree": 0}, "on_each_pair's_order": {"agree": 1, "disagree": 0}, "mean_difference": -0.95, "mean_absolute_difference_as_percent_of_the_mean_size": 5.8, "mean_absolute_difference_in_changes_between_members_as_percent_of_their_mean_size": 1.3}}}]}